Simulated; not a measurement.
{"formula": "Sr2Al3O6F", "space_group": "P-1", "property": "orbital make-up of the electronic states", "method": {"name": "r²SCAN, with Löwdin's projections of the states", "program": "our DFT code", "known_error": "In our tests on 61 crystals, our DFT code and VASP agreed within 0.05 eV on a centre and 1 point on a share nine times in ten, but another choice of orbitals often changes a share by 10 to 60% of itself, and typically moves a centre by 0.1 eV, or by 0.3 for an early metal's d and 0.7 for a metal's p."}, "notes": ["Our DFT code projects the states on free atoms' orbitals, made orthogonal by Löwdin's method, and our own script averages over energy, so counts and shares are approximate.", "A shell's centre is the mean energy of the middle 80% of its filled states, over all its element's atoms, and its marks are the means around their 10% and 90% points. Its count includes its share of the bonds, so a formally empty shell has one too.", "What a shell has below the lowest energy that is counted, as in the 2s bands of N, O and F, is left out, so its count can be short.", "Energies are from the valence-band top, and states are counted down to −12 eV. A shell may have gaps between its marks, so its centre is a mean and needn't be a level. Weight in a distant band can pull a mark far out, and the centre too.", "The shares of the highest filled and the lowest empty state are means over any states that are degenerate with them. Those within 0.3 eV can differ, since a flatter band nearby can outweigh that state.", "The empty d shell of Sr is projected on for the shares, and not for the counts.", "The d shell of Sr is wide enough to take in part of the neighbours' states, so its weight in the filled states can be too high.", "The remaining notes are on the crystal's structure and ground state.", "The gap in r²SCAN is typically 20 to 30% too narrow, by our tests."], "caution": "Some of these results are doubtful; see the notes after them.", "structure": {"cell": {"a": 7.205, "b": 10.507, "c": 10.562, "alpha": 114.32, "beta": 103.05, "gamma": 103.58}, "sites": [["Sr", "2i", 0.1696, 0.4073, 0.3682], ["Sr", "2i", 0.1896, 0.3431, 0.9646], ["Sr", "2i", 0.224, 0.9907, 0.9998], ["Sr", "2i", 0.2409, 0.0371, 0.4076], ["Al", "2i", 0.0219, 0.7584, 0.458], ["Al", "2i", 0.2584, 0.6991, 0.2379], ["Al", "2i", 0.3386, 0.7237, 0.6839], ["Al", "2i", 0.3419, 0.682, 0.9566], ["Al", "2i", 0.3903, 0.0404, 0.7287], ["Al", "2i", 0.4353, 0.4567, 0.7021], ["O", "2i", 0.0566, 0.7388, 0.2935], ["O", "2i", 0.1223, 0.6521, 0.5232], ["O", "2i", 0.1402, 0.9498, 0.5952], ["O", "2i", 0.1779, 0.6504, 0.0485], ["O", "2i", 0.2352, 0.2926, 0.5547], ["O", "2i", 0.2411, 0.7368, 0.8272], ["O", "2i", 0.3205, 0.5555, 0.2573], ["O", "2i", 0.3998, 0.5223, 0.8726], ["O", "2i", 0.4205, 0.1661, 0.9127], ["O", "2i", 0.4531, 0.5899, 0.6402], ["O", "2i", 0.4661, 0.8707, 0.3451], ["O", "2i", 0.4982, 0.9075, 0.7408], ["F", "2i", 0.0324, 0.9514, 0.1548], ["F", "2i", 0.1335, 0.2119, 0.1264]], "relaxed_in": "r²SCAN", "starting_structure": "a guess, made by putting other elements into another crystal's structure, and relaxing or resizing it with learned potentials"}, "values": {"filled_shells": {"Al 3p": {"electrons_per_atom": 0.7, "centre_eV": -2.68, "lower_mark_eV": -3.8, "upper_mark_eV": -1.2}, "O 2p": {"electrons_per_atom": 5.3, "centre_eV": -1.67, "lower_mark_eV": -3.8, "upper_mark_eV": -0.3}, "F 2p": {"electrons_per_atom": 5.8, "centre_eV": -2.44, "lower_mark_eV": -3.2, "upper_mark_eV": -1.6}}, "shares_within_0.3_eV_of_the_valence_band_top_percent": {"O 2p": 94, "Sr 4d": 2, "Al 3p": 1, "F 2p": 1, "the rest": 2}, "shares_within_0.3_eV_of_the_conduction_band_bottom_percent": {"Sr 4d": 4, "O 2p": 3, "Al 3p": 2, "the rest": 91}, "shares_of_the_highest_filled_state_percent": {"O 2p": 95, "Sr 4d": 2, "F 2p": 1, "Al 3p": 1, "the rest": 2}, "shares_of_the_lowest_empty_state_percent": {"Sr 4d": 3, "Al 3p": 1, "O 2p": 1, "the rest": 95}}, "ground_state": {"method": "r²SCAN", "program": "our DFT code", "energy_above_hull_meV_per_atom": 0, "magnetic_order": "none"}, "notes_on_the_results": {"notes": ["The rest of the states lies in shells that aren't named, such as most elements' outer s, or in no orbital, as between the atoms. At the conduction-band bottom it is so large that the named shells are a poor description. Most metals' empty p shells aren't projected on, so their neighbours' counts and shares take in part of that weight."]}, "run_times": {"this_property": ["Our DFT code, r²SCAN single point with density of states, 2 runs (48 atoms, 36 k-points, 441-point k-mesh for the density of states): 5.4 to 6.3 min each on 16 vCPUs (AMD EPYC).", "Of these, the runs added for the analysis of the shells (methods run: r²SCAN) used 86 vCPU-minutes.", "Of these, the runs added for the analysis of the band edges (methods run: r²SCAN) used 1.7 vCPU-hours.", "A calculation may also rest on runs that weren't added for it."]}}